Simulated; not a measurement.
{"material": "Ibam SiSe₂(010) on F-43m ZnTe(110)", "family": "junctions of semiconductors and insulators", "design": {"substrate": "ZnTe", "film": "SiSe2", "fit": 1}, "method": "One abrupt interface between two stoichiometric slabs in vacuum, at 0 K, with the film strained to the substrate. Indices are on the axes of each space group's standard setting. Each crystal was relaxed beforehand in r²SCAN+rVV10 in VASP. The learned potential PET-MAD ranked its faces and endings, and with D3 chose the arrangement, and but for magnetic metals and some other magnets set the film's thinning and inner displacements and each slab's far face, which DFT holds as they are. r²SCAN+rVV10 in our DFT code (PAW, 480 eV, dipole correction) relaxed up to 6 Å on each side of the interface, and the same atoms of each slab alone, for up to three pairs of endings. The values are those of the pair with the highest work of separation less the cost of its two cuts, which is the potential's less what the bare slabs gain in DFT. Band edges are those of the unstrained bulk crystals in HSE06, plus any spin–orbit shift from r²SCAN in VASP, lined up by the atoms' potentials in each slab's middle, and followed to the interface along any field there.", "check_against_measurements": {"summary": "The valence offsets were compared with published measurements on 103 pairs, whatever face was measured, and the conduction offsets on 40, many of them derived from measured gaps. They were 0.91 and 0.93 eV off (root mean square). Half of the valence offsets were within 0.38 eV, but 19 missed by over 1 eV, and the worst by 3.9 eV. Sorted afterwards, those with a face that is said to be made neutral by a partly filled plane, or with a warning of a field, did no better than predicting no change, and those with a gap of over 6 eV were about 1.2 eV off. The work and the dipole are unchecked. About a fifth of the library was added after this comparison: most of its magnets, ordered alloys and semimetals, every crystal of over 24 atoms, and those with Pr, Nd or a noble gas.", "properties": {"valence offset": {"bar": "missed, with a mean error in a change of 0.92 eV, against a bar of 0.35 and 1.76 for predicting no change", "least_change_taken_as_resolved": "0.95 eV"}, "conduction offset": {"bar": "missed, with a mean error in a change of 0.70 eV, against a bar of 0.35 and 1.42 for predicting no change", "least_change_taken_as_resolved": "0.95 eV"}}}, "known_limit": "Our DFT code often warns that a k-mesh, which is shifted off Γ, lacks the crystal's symmetry. For 107 bulk crystals with that warning, the HSE06 gaps were within 0.1 eV of VASP's. Its effect on the slabs is untested.", "warnings": ["Nothing tests how far the two crystals would react in time, or whether this interface could be grown. Other faces, endings or oxygen contents can give very different values."], "substrate": {"formula": "ZnTe", "space_group": "F-43m", "lattice_lengths_A": [6.085, 6.085, 6.085], "face": "(110)", "cells_in_the_ending": 1, "outer_planes_before_relaxing": "ZnTe, ZnTe at 2.2 Å", "on_the_relaxed_bare_face": "each element's outermost atom lies at a depth of 0.0 Å for Te and 0.7 Å for Zn", "hse06_gap_eV": 2.03, "r2scan_rvv10_gap_without_spin_orbit_coupling_eV": 1.83, "spin_orbit_coupling_included": true, "bare_ionisation_energy_eV": 5.37, "bare_electron_affinity_eV": 3.34}, "film": {"formula": "SiSe2", "space_group": "Ibam", "lattice_lengths_A": [6.008, 9.642, 5.851], "face": "(010)", "cells_in_the_ending": 1, "outer_planes_before_relaxing": "Se₂, Si₂ at 1.2 Å, Se₂ at 2.4 Å", "on_the_relaxed_bare_face": "each element's outermost atom lies at a depth of 0.0 Å for Se and 1.2 Å for Si", "note": "The lattice lengths are the unstrained crystal's, and the bare levels the strained film's.", "hse06_gap_eV": 2.66, "r2scan_rvv10_gap_without_spin_orbit_coupling_eV": 2.04, "spin_orbit_coupling_included": true, "bare_ionisation_energy_eV": 6.19, "bare_electron_affinity_eV": 3.53}, "fit": "3 cells of SiSe₂(010) on 4 of ZnTe(110), with [100] along [001], in 104.7 Å² and 144 atoms; the film is strained by +1.3% and −1.9% in the plane and +0.1% along its normal", "values": {"valence_offset_eV": -0.94, "conduction_offset_eV": -0.32, "work_of_separation_J_per_m2": 0.16, "shortest_distance_across_A": 3.22, "interface_dipole_eV": -0.13, "alignment": "staggered (type II), with the lower conduction edge in SiSe₂ and the higher valence edge in ZnTe"}, "standard_errors": {}, "definitions": {"valence_offset_eV": "The film's valence edge less the substrate's.", "conduction_offset_eV": "The film's conduction edge less the substrate's.", "work_of_separation_J_per_m2": "The energy to part the interface into two relaxed slabs, with the film still strained.", "shortest_distance_across_A": "The shortest distance between an atom of the substrate and one of the film.", "interface_dipole_eV": "How far joining raises the film's levels against the substrate's, from where a common vacuum level puts them."}, "search": ["the learned potential PET-MAD, with D3's dispersion, relaxed 32 placings, and has a work of separation of 0.20 J/m² for this one", "ZnTe ends, before relaxing and in one cell of its face, in ZnTe, ZnTe at 2.2 Å", "SiSe₂ ends, before relaxing and in one cell of its face, in Se₂, Si₂ at 1.2 Å, Se₂ at 2.4 Å"], "other_endings": [], "bonding": "shortest distance across 3.22 Å (Se–Zn, the film's atom first); contacts within 1.17 times their covalent radii and 0.7 Å of both atoms' shortest: none", "structure": {"cell_A": [[0.0, 6.085, 0.0], [-17.212, 0.0, 0.0], [0.0, 0.0, 51.2]], "symbols": "Zn Te Zn Te Zn Te Zn Te Zn Te Zn Te Zn Te Zn Te Zn Te Zn Te Zn Te Zn Te Zn Te Zn Te Zn Te Zn Te Zn Te Zn Te Zn Te Zn Te Zn Te Zn Te Zn Te Zn Te Zn Te Zn Te Zn Te Zn Te Zn Te Zn Te Zn Te Zn Te Zn Te Zn Te Zn Te Zn Te Se Se Si Si Se Se Se Se Si Si Se Se Se Se Si Si Se Se Se Se Si Si Se Se Se Se Si Si Se Se Se Se Si Si Se Se Se Se Si Si Se Se Se Se Si Si Se Se Se Se Si Si Se Se Se Se Si Si Se Se Se Se Si Si Se Se Se Se Si Si Se Se", "substrate_atoms": 72, "positions_from_the_learned_potential_A": [[-12.91, 5.62, 7.58], [-10.76, 4.4, 6.85], [-10.76, 3.06, 9.12], [-12.91, 1.53, 9.22], [-12.91, 6.07, 11.37], [-10.76, 4.55, 11.32], [-10.76, 3.04, 13.49], [-12.91, 1.52, 13.49], [-12.91, 0.0, 15.64], [-10.76, 4.56, 15.64], [-10.76, 3.04, 17.79], [-12.91, 1.52, 17.79], [-12.9, 6.08, 19.93], [-10.75, 4.56, 19.95], [-10.76, 3.09, 22.17], [-12.91, 1.53, 22.07], [-12.93, 5.65, 23.74], [-10.75, 4.46, 24.4], [-8.61, 5.62, 7.58], [-6.46, 4.4, 6.85], [-6.46, 3.06, 9.12], [-8.61, 1.53, 9.22], [-8.61, 6.07, 11.37], [-6.45, 4.55, 11.32], [-6.45, 3.04, 13.49], [-8.61, 1.52, 13.49], [-8.61, 0.0, 15.64], [-6.45, 4.56, 15.64], [-6.45, 3.04, 17.79], [-8.61, 1.52, 17.79], [-8.61, 0.01, 19.94], [-6.46, 4.56, 19.95], [-6.45, 3.09, 22.16], [-8.6, 1.57, 22.08], [-8.61, 5.77, 23.84], [-6.46, 4.47, 24.39], [-4.31, 5.62, 7.58], [-2.15, 4.4, 6.85], [-2.15, 3.06, 9.12], [-4.31, 1.53, 9.22], [-4.3, 6.07, 11.37], [-2.15, 4.55, 11.32], [-2.15, 3.04, 13.49], [-4.3, 1.52, 13.49], [-4.3, 0.0, 15.64], [-2.15, 4.56, 15.64], [-2.15, 3.04, 17.79], [-4.3, 1.52, 17.79], [-4.31, 6.08, 19.93], [-2.15, 4.55, 19.94], [-2.14, 3.04, 22.12], [-4.31, 1.53, 22.07], [-4.28, 5.65, 23.74], [-2.15, 4.37, 24.37], [-0.01, 5.62, 7.58], [-15.06, 4.4, 6.85], [-15.06, 3.06, 9.12], [-0.0, 1.53, 9.22], [-17.21, 6.07, 11.37], [-15.06, 4.55, 11.32], [-15.06, 3.04, 13.49], [0.0, 1.52, 13.49], [0.0, 0.0, 15.64], [-15.06, 4.56, 15.64], [-15.06, 3.04, 17.79], [0.0, 1.52, 17.79], [-17.21, 6.06, 19.91], [-15.05, 4.55, 19.94], [-15.08, 3.04, 22.12], [-0.0, 1.49, 22.06], [-0.0, 5.64, 23.78], [-15.07, 4.36, 24.37], [-0.01, 5.38, 44.35], [-2.88, 2.85, 44.34], [-4.32, 4.12, 43.12], [-1.45, 4.12, 43.12], [-0.01, 2.84, 41.9], [-2.89, 5.39, 41.9], [-2.88, 2.37, 39.48], [-0.01, 5.87, 39.48], [-1.45, 1.07, 38.27], [-4.32, 1.08, 38.27], [-2.88, 5.87, 37.07], [-0.01, 2.37, 37.06], [-0.01, 5.41, 34.65], [-2.88, 2.82, 34.65], [-4.32, 4.11, 33.45], [-1.45, 4.12, 33.45], [-0.01, 2.82, 32.24], [-2.88, 5.41, 32.24], [-2.76, 2.22, 29.8], [-0.02, 5.65, 29.89], [-1.46, 0.76, 28.61], [-4.33, 1.04, 28.66], [-3.05, 5.55, 27.65], [-0.01, 1.76, 27.14], [-5.75, 5.38, 44.35], [-8.62, 2.85, 44.34], [-10.06, 4.12, 43.12], [-7.19, 4.12, 43.12], [-5.75, 2.84, 41.9], [-8.62, 5.39, 41.9], [-8.62, 2.37, 39.48], [-5.75, 5.87, 39.48], [-7.18, 1.07, 38.27], [-10.05, 1.08, 38.27], [-8.62, 5.87, 37.07], [-5.75, 2.37, 37.06], [-5.75, 5.41, 34.65], [-8.62, 2.82, 34.65], [-10.05, 4.11, 33.45], [-7.18, 4.12, 33.45], [-5.75, 2.82, 32.24], [-8.62, 5.41, 32.24], [-8.64, 2.87, 29.31], [-6.08, 0.04, 29.72], [-7.17, 1.45, 28.29], [-10.08, 1.44, 28.27], [-8.61, 0.32, 26.91], [-5.43, 2.43, 27.22], [-11.49, 5.38, 44.35], [-14.36, 2.85, 44.34], [-15.79, 4.12, 43.12], [-12.92, 4.12, 43.12], [-11.49, 2.84, 41.9], [-14.36, 5.39, 41.9], [-14.36, 2.37, 39.48], [-11.49, 5.87, 39.48], [-12.92, 1.07, 38.27], [-15.79, 1.08, 38.27], [-14.36, 5.87, 37.07], [-11.49, 2.37, 37.06], [-11.49, 5.41, 34.65], [-14.36, 2.82, 34.65], [-15.79, 4.11, 33.45], [-12.92, 4.12, 33.45], [-11.49, 2.82, 32.24], [-14.36, 5.41, 32.24], [-14.48, 2.21, 29.8], [-11.17, 0.03, 29.71], [-12.92, 1.02, 28.65], [-15.79, 0.76, 28.62], [-14.21, 5.53, 27.66], [-11.82, 2.39, 27.18]], "relaxed_positions_A": [[-12.91, 5.62, 7.58], [-10.76, 4.4, 6.85], [-10.76, 3.06, 9.12], [-12.91, 1.53, 9.22], [-12.91, 6.07, 11.37], [-10.76, 4.55, 11.32], [-10.76, 3.04, 13.49], [-12.91, 1.52, 13.49], [-12.91, 0.0, 15.64], [-10.76, 4.56, 15.64], [-10.76, 3.04, 17.79], [-12.91, 1.52, 17.79], [-12.9, 6.08, 19.92], [-10.76, 4.55, 19.96], [-10.77, 3.09, 22.18], [-12.91, 1.53, 22.07], [-12.94, 5.65, 23.74], [-10.75, 4.47, 24.41], [-8.61, 5.62, 7.58], [-6.46, 4.4, 6.85], [-6.46, 3.06, 9.12], [-8.61, 1.53, 9.22], [-8.61, 6.07, 11.37], [-6.45, 4.55, 11.32], [-6.45, 3.04, 13.49], [-8.61, 1.52, 13.49], [-8.61, 0.0, 15.64], [-6.45, 4.56, 15.64], [-6.45, 3.04, 17.79], [-8.61, 1.52, 17.79], [-8.61, 0.0, 19.94], [-6.46, 4.56, 19.96], [-6.45, 3.1, 22.18], [-8.61, 1.58, 22.06], [-8.61, 5.77, 23.79], [-6.47, 4.48, 24.4], [-4.31, 5.62, 7.58], [-2.15, 4.4, 6.85], [-2.15, 3.06, 9.12], [-4.31, 1.53, 9.22], [-4.3, 6.07, 11.37], [-2.15, 4.55, 11.32], [-2.15, 3.04, 13.49], [-4.3, 1.52, 13.49], [-4.3, 0.0, 15.64], [-2.15, 4.56, 15.64], [-2.15, 3.04, 17.79], [-4.3, 1.52, 17.79], [-4.31, 6.08, 19.92], [-2.16, 4.55, 19.95], [-2.14, 3.04, 22.13], [-4.31, 1.53, 22.07], [-4.27, 5.65, 23.74], [-2.14, 4.35, 24.38], [-0.01, 5.62, 7.58], [-15.06, 4.4, 6.85], [-15.06, 3.06, 9.12], [-0.0, 1.53, 9.22], [-17.21, 6.07, 11.37], [-15.06, 4.55, 11.32], [-15.06, 3.04, 13.49], [0.0, 1.52, 13.49], [0.0, 0.0, 15.64], [-15.06, 4.56, 15.64], [-15.06, 3.04, 17.79], [0.0, 1.52, 17.79], [-17.21, 6.06, 19.91], [-15.06, 4.55, 19.95], [-15.08, 3.04, 22.12], [-0.0, 1.49, 22.05], [-0.0, 5.63, 23.74], [-15.07, 4.35, 24.38], [-0.02, 5.38, 44.33], [-2.88, 2.85, 44.33], [-4.32, 4.12, 43.11], [-1.45, 4.12, 43.1], [-0.02, 2.84, 41.89], [-2.89, 5.39, 41.89], [-2.88, 2.37, 39.47], [-0.02, 5.87, 39.47], [-1.45, 1.07, 38.26], [-4.32, 1.08, 38.26], [-2.89, 5.87, 37.05], [-0.02, 2.37, 37.05], [-0.02, 5.41, 34.64], [-2.88, 2.82, 34.64], [-4.32, 4.12, 33.43], [-1.45, 4.12, 33.43], [-0.02, 2.82, 32.23], [-2.89, 5.41, 32.23], [-2.76, 2.24, 29.82], [-0.02, 5.65, 29.9], [-1.46, 0.78, 28.63], [-4.33, 1.05, 28.67], [-3.04, 5.57, 27.65], [-0.01, 1.81, 27.19], [-5.76, 5.38, 44.33], [-8.62, 2.85, 44.33], [-10.06, 4.12, 43.11], [-7.19, 4.12, 43.1], [-5.76, 2.84, 41.89], [-8.63, 5.39, 41.89], [-8.62, 2.37, 39.47], [-5.75, 5.87, 39.47], [-7.19, 1.07, 38.26], [-10.06, 1.08, 38.26], [-8.62, 5.87, 37.05], [-5.75, 2.37, 37.05], [-5.75, 5.41, 34.64], [-8.62, 2.82, 34.64], [-10.06, 4.12, 33.43], [-7.19, 4.12, 33.43], [-5.75, 2.82, 32.23], [-8.62, 5.41, 32.23], [-8.63, 2.84, 29.36], [-6.05, 0.03, 29.75], [-7.17, 1.42, 28.32], [-10.07, 1.41, 28.31], [-8.62, 0.27, 26.96], [-5.45, 2.42, 27.23], [-11.49, 5.38, 44.33], [-14.36, 2.85, 44.33], [-15.8, 4.12, 43.11], [-12.93, 4.12, 43.1], [-11.49, 2.84, 41.89], [-14.36, 5.39, 41.89], [-14.36, 2.37, 39.47], [-11.49, 5.87, 39.47], [-12.93, 1.07, 38.26], [-15.79, 1.08, 38.26], [-14.36, 5.87, 37.05], [-11.49, 2.37, 37.05], [-11.49, 5.41, 34.64], [-14.36, 2.82, 34.64], [-15.79, 4.12, 33.43], [-12.93, 4.12, 33.43], [-11.49, 2.82, 32.23], [-14.36, 5.41, 32.23], [-14.47, 2.23, 29.82], [-11.19, 0.02, 29.74], [-12.91, 1.03, 28.67], [-15.78, 0.78, 28.64], [-14.21, 5.55, 27.66], [-11.8, 2.39, 27.21]], "largest_force_eV_per_A": 0.027}, "run_times": ["structure search with the learned potential PET-MAD and D3 (144 atoms): 305 s on 16 vCPUs (AMD EPYC).", "r²SCAN+rVV10 potentials and edges of a bulk crystal in our DFT code, 2 runs (2 to 6 atoms): 4 to 6 s each on 16 vCPUs (AMD EPYC).", "HSE06 band edges of a bulk crystal in our DFT code, 2 runs (2 to 6 atoms): 11 to 26 s each on 16 vCPUs (AMD EPYC, Intel Xeon).", "r²SCAN+rVV10 relaxation of a slab in our DFT code, 3 runs (72 to 144 atoms): 55 to 718 s each on 16 vCPUs (AMD EPYC, Intel Xeon).", "r²SCAN+rVV10 single point of a slab in our DFT code, 3 runs (72 to 144 atoms): 43 to 258 s each on 16 vCPUs (AMD EPYC, Intel Xeon)."]}